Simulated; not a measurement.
{"series": "Wet etching by H₂F₃⁻, with 3 further water molecules: Si–NHSiH₃, with NH₂ or OH on the centre", "what_changes": "the number of OH groups on the centre", "about": "These values are gathered from the members' own records, and the series may have further members that aren't given here. A pair of members is compared in the methods that have both. The methods disagree on it if two put it in opposite orders, each by more than any stated margin, and it's otherwise too close to tell if one is within that margin. Signs are counted likewise. A percentage is null where the mean size is within the margin. Agreement between methods doesn't show that they're right.", "quantities": [{"quantity": "the free-energy barrier at 25 °C, in kJ/mol, as the largest rise from the separate reactants, their complex or an intermediate", "methods_and_checks": ["Each cluster is a free molecule, whose name gives the bond that breaks after a dash, or as atoms 1 and 2 of its SMILES, and one step's rate isn't a film's etch rate. The functionals' values are def2-TZVPD single points by PySCF 2.15.1, in SMD water unless another continuum is named, on B3LYP-D4's structures, which a learned potential proposed, and with B3LYP-D4's vibrations. Any CCSD(T) is Psi4 1.11's DLPNO, with MP2's correction to the basis limit and ωB97M-V's solvation. The separate reactants are the cluster alone, and the etchant with its waters, each at 1 mol/L but for water, which is pure. Every method's barrier is along the path whose top is the lowest found by ωB97M-V, though it may start from a minimum beside that path, and every method's highest free energy is on that same path, which needn't be the lowest by the other methods. These calculations missed their check against measurements. ωB97M-V's barriers are 13 kJ/mol (17%) off on average for molecules in water, and order 49 of 53 clearly different pairs rightly, but its differences are about as far off as the measured ones are large. Against films' etch rates it's 27 kJ/mol (30%) off for Si, Ge and their compounds, and 44 (54%) too low for metals' oxides. It orders only 24 of 35 clear pairs of films rightly, and wrongly makes nitride faster than silica in dilute HF, and Ge slower than Si in H₂O₂."]}, {"quantity": "the path's highest free energy above the separate reactants at 25 °C, in kJ/mol", "methods_and_checks": ["Each cluster is a free molecule, whose name gives the bond that breaks after a dash, or as atoms 1 and 2 of its SMILES, and one step's rate isn't a film's etch rate. The functionals' values are def2-TZVPD single points by PySCF 2.15.1, in SMD water unless another continuum is named, on B3LYP-D4's structures, which a learned potential proposed, and with B3LYP-D4's vibrations. Any CCSD(T) is Psi4 1.11's DLPNO, with MP2's correction to the basis limit and ωB97M-V's solvation. The separate reactants are the cluster alone, and the etchant with its waters, each at 1 mol/L but for water, which is pure. Every method's barrier is along the path whose top is the lowest found by ωB97M-V, though it may start from a minimum beside that path, and every method's highest free energy is on that same path, which needn't be the lowest by the other methods. These calculations missed their check against measurements. ωB97M-V's barriers are 13 kJ/mol (17%) off on average for molecules in water, and order 49 of 53 clearly different pairs rightly, but its differences are about as far off as the measured ones are large. Against films' etch rates it's 27 kJ/mol (30%) off for Si, Ge and their compounds, and 44 (54%) too low for metals' oxides. It orders only 24 of 35 clear pairs of films rightly, and wrongly makes nitride faster than silica in dilute HF, and Ge slower than Si in H₂O₂."], "members": [{"member": "Si(NH₂)₂(OH)–NHSiH₃", "ωB97M-V": 11.1, "PBE0-D3(BJ)": 15.8, "r²SCAN-D4": 4.8, "LC-ωPBE-D3(BJ)": 14.7, "ωB97M-V in C-PCM": 31.3}, {"member": "Si(NH₂)(OH)₂–NHSiH₃", "ωB97M-V": 8.7, "PBE0-D3(BJ)": 18.3, "r²SCAN-D4": 4.5, "LC-ωPBE-D3(BJ)": 16.7, "ωB97M-V in C-PCM": 23.4}, {"member": "Si(OH)₃–NHSiH₃", "ωB97M-V": 50.9, "PBE0-D3(BJ)": 56.6, "r²SCAN-D4": 41.3, "LC-ωPBE-D3(BJ)": 58.0, "ωB97M-V in C-PCM": 59.5}], "agreement": {"margin": 4.0, "all methods": {"on_each_member's_sign": {"agree": 3, "disagree": 0}, "on_each_pair's_order": {"agree": 2, "disagree": 0, "too_close_to_tell": 1}}, "PBE0-D3(BJ) against ωB97M-V": {"on_each_member's_sign": {"agree": 3, "disagree": 0}, "on_each_pair's_order": {"agree": 2, "disagree": 0, "too_close_to_tell": 1}, "mean_difference": 6.67, "mean_absolute_difference_as_percent_of_the_mean_size": 28.3, "mean_absolute_difference_in_changes_between_members_as_percent_of_their_mean_size": 11.6}, "r²SCAN-D4 against ωB97M-V": {"on_each_member's_sign": {"agree": 3, "disagree": 0}, "on_each_pair's_order": {"agree": 2, "disagree": 0, "too_close_to_tell": 1}, "mean_difference": -6.7, "mean_absolute_difference_as_percent_of_the_mean_size": 28.4, "mean_absolute_difference_in_changes_between_members_as_percent_of_their_mean_size": 12.8}, "LC-ωPBE-D3(BJ) against ωB97M-V": {"on_each_member's_sign": {"agree": 3, "disagree": 0}, "on_each_pair's_order": {"agree": 2, "disagree": 0, "too_close_to_tell": 1}, "mean_difference": 6.23, "mean_absolute_difference_as_percent_of_the_mean_size": 26.4, "mean_absolute_difference_in_changes_between_members_as_percent_of_their_mean_size": 10.4}, "ωB97M-V in C-PCM against ωB97M-V": {"on_each_member's_sign": {"agree": 3, "disagree": 0}, "on_each_pair's_order": {"agree": 2, "disagree": 0, "too_close_to_tell": 1}, "mean_difference": 14.5, "mean_absolute_difference_as_percent_of_the_mean_size": 61.5, "mean_absolute_difference_in_changes_between_members_as_percent_of_their_mean_size": 27.5}}}]}